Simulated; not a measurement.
{"formula": "K2AlP2S7", "space_group": "C2/m", "property": "band gap", "method": {"name": "HSE06, without phonons or spin–orbit coupling, but for the values that name the coupling", "program": "dft", "known_error": "In our tests on 150 semiconductors to which it gave 1 to 4 eV, HSE06 missed the measured gap by 0.3 eV on average, and was up to about 1 eV too narrow in ionic ones."}, "notes": ["HSE06's band edges were sought on its k-mesh, at points where the ground state's bands lie at or near their edges, and where its own levels pointed to a narrower gap. So a place that symmetry doesn't fix is usually taken from those bands, and is only rough.", "Coordinates of k are in the reciprocal axes of the conventional cell."], "structure": {"cell": {"a": 14.293, "b": 10.268, "c": 8.432, "beta": 110.07}, "sites": [["K", "8j", 0.1686, 0.2195, 0.66], ["Al", "4g", 0, 0.3158, 0], ["P", "4i", 0.0597, 0, 0.9419], ["P", "4i", 0.3924, 0, 0.6907], ["S", "4i", 0.0053, 0, 0.6922], ["S", "4i", 0.2687, 0, 0.4884], ["S", "4i", 0.3719, 0, 0.9266], ["S", "8j", 0.0268, 0.3328, 0.2925], ["S", "8j", 0.137, 0.1666, 0.0401]], "relaxed_in": "r²SCAN+rVV10", "starting_structure": "a guess, made by putting other elements into another crystal's structure, and relaxing or resizing it with learned potentials"}, "values": {"band_gap_eV": 3.2, "gap_type": "indirect", "valence_top_at": "zone-boundary point k = (1, 0, −0.5)", "conduction_bottom_at": "Γ", "least_direct_gap_eV": 3.28, "least_direct_gap_at": "near k = (0.41, 0, −0.2)", "band_gap_with_spin_orbit_eV": 3.2}, "ground_state": {"method": "r²SCAN+rVV10", "program": "dft", "energy_above_hull_meV_per_atom": 0, "band_gap_eV": 2.53, "magnetic_order": "none"}, "notes_on_the_results": {"notes": ["Spin–orbit coupling doesn't change the gap in r²SCAN on this structure, and so is taken not to change HSE06's."]}, "run_times": {"this_property": ["HSE06 single point with band energies (24 atoms, 18 k-points, bands at 7 k-points): 52 s on 32 vCPUs (Intel Xeon).", "r²SCAN single point (24 atoms, 18 k-points): 11 s on 4 vCPUs (Intel Xeon).", "r²SCAN single point (24 atoms, 75 k-points): 11 s on 16 vCPUs (Intel Xeon).", "r²SCAN single point with band energies, 4 runs (24 atoms, 18 k-points): from 12 s (bands at 72 k-points) to 18 s (bands at 51 k-points) on 16 vCPUs, summing to 64 s.", "r²SCAN+SOC single point with band energies (24 atoms, 18 k-points, with a search for the band edges over many further k-points): 30 s on 16 vCPUs (Intel Xeon).", "Together these used 56 vCPU-minutes.", "Of these, the runs added for a study of the band edges with spin–orbit coupling (methods run: r²SCAN, r²SCAN+SOC) used 29 vCPU-minutes.", "A calculation may also rest on runs that weren't added for it."]}}